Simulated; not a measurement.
{"series": "Core-level shifts of Se in zinc-blende InP", "what_changes": "its site, its partner and the charge", "about": "These values are gathered from the members' own records, and the series may have further members that aren't given here. A pair of members is compared in the methods that have both. The methods disagree on it if two put it in opposite orders, each by more than any stated margin, and it's otherwise too close to tell if one is within that margin. Signs are counted likewise. A percentage is null where the mean size is within the margin. Agreement between methods doesn't show that they're right.", "quantities": [{"quantity": "its Se 3d shift, against the line of Se_P(+1) in the same crystal, in eV", "methods_and_checks": ["Each is a ΔSCF shift in VASP, with a whole core hole, on r²SCAN's structure in a cell of 216 sites, and is positive for a higher binding energy. A small v is a vacancy. This method missed its lab check: r²SCAN's shifts of hosts' atoms were a mean 56% off those measured for the same bonds at surfaces, at interfaces and in films, mostly too large at charged defects and too small at neutral ones, and its shifts of guests were 89% off. That of Si–H in silicon had the wrong sign, and no metal's line was checked. With one k-point, atoms that should be alike beside a deep defect in silicon can differ in their places and shifts, and the most shifted of them is the one given. This host's narrow gap probably gives it the same error."], "members": [{"member": "Be_In–Se_P(0)", "note": "The Se has 1 Be at 2.47 Å and 3 In at 2.71 Å.", "r²SCAN": -0.33, "HSE06": -0.34, "PBEsol": -0.29}, {"member": "C_P–Se_P(0)", "note": "The Se has 4 In at 2.71 to 2.80 Å.", "r²SCAN": -0.32, "HSE06": -0.33, "PBEsol": -0.3}, {"member": "Cd_In–Se_P(0)", "note": "The Se has 3 In at 2.68 Å and 1 Cd at 2.77 Å.", "r²SCAN": -0.43, "HSE06": -0.44, "PBEsol": -0.4}, {"member": "Mg_In–Se_P(0)", "note": "The Se has 1 Mg at 2.63 Å and 3 In at 2.70 Å.", "r²SCAN": -0.34, "HSE06": -0.36, "PBEsol": -0.33}, {"member": "P_In–Se_P(+1)", "note": "The Se has 3 In at 2.61 to 2.62 Å and 1 P at 3.12 Å.", "r²SCAN": -0.83, "HSE06": -0.86, "PBEsol": -0.74}, {"member": "Se_P–H_i(0)", "note": "The Se has 4 In at 2.68 to 3.13 Å.", "r²SCAN": -0.51, "HSE06": -0.53, "PBEsol": -0.49}, {"member": "Se_P–v_In(-2)", "note": "The Se has 3 In at 2.65 Å.", "r²SCAN": -1.18, "HSE06": -1.21, "PBEsol": -1.09}], "agreement": {"margin": 0.1, "all methods": {"on_each_member's_sign": {"agree": 7, "disagree": 0}, "on_each_pair's_order": {"agree": 14, "disagree": 0, "too_close_to_tell": 7}}, "HSE06 against r²SCAN": {"on_each_member's_sign": {"agree": 7, "disagree": 0}, "on_each_pair's_order": {"agree": 15, "disagree": 0, "too_close_to_tell": 6}, "mean_difference": -0.0186, "mean_absolute_difference_as_percent_of_the_mean_size": 3.3, "mean_absolute_difference_in_changes_between_members_as_percent_of_their_mean_size": 2.9}, "PBEsol against r²SCAN": {"on_each_member's_sign": {"agree": 7, "disagree": 0}, "on_each_pair's_order": {"agree": 14, "disagree": 0, "too_close_to_tell": 7}, "mean_difference": 0.0429, "mean_absolute_difference_as_percent_of_the_mean_size": 7.6, "mean_absolute_difference_in_changes_between_members_as_percent_of_their_mean_size": 10.7}}}]}